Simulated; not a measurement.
{"material": "I-42m Cu₂CdGeTe₄(001) on I-42d CuAlS₂(110)", "family": "junctions of semiconductors and insulators", "design": {"substrate": "CuAlS2", "film": "Cu2CdGeTe4", "fit": 1}, "method": "One abrupt interface between two stoichiometric slabs in vacuum, at 0 K, with the film strained to the substrate. Indices are on the axes of each space group's standard setting. Each crystal was relaxed beforehand in r²SCAN+rVV10 in VASP. The learned potential PET-MAD ranked its faces and endings, and with D3 chose the arrangement, and but for magnetic metals and some other magnets set the film's thinning and inner displacements and each slab's far face, which DFT holds as they are. r²SCAN+rVV10 in our DFT code (PAW, 480 eV, dipole correction) relaxed up to 6 Å on each side of the interface, and the same atoms of each slab alone, for up to three pairs of endings. The values are those of the pair with the highest work of separation less the cost of its two cuts, which is the potential's less what the bare slabs gain in DFT. Band edges are those of the unstrained bulk crystals in HSE06, plus any spin–orbit shift from r²SCAN in VASP, lined up by the atoms' potentials in each slab's middle, and followed to the interface along any field there.", "check_against_measurements": {"summary": "The valence offsets were compared with published measurements on 103 pairs, whatever face was measured, and the conduction offsets on 40, many of them derived from measured gaps. They were 0.91 and 0.93 eV off (root mean square). Half of the valence offsets were within 0.38 eV, but 19 missed by over 1 eV, and the worst by 3.9 eV. Sorted afterwards, those with a face that is said to be made neutral by a partly filled plane, or with a warning of a field, did no better than predicting no change, and those with a gap of over 6 eV were about 1.2 eV off. The work and the dipole are unchecked. About a fifth of the library was added after this comparison: most of its magnets, ordered alloys and semimetals, every crystal of over 24 atoms, and those with Pr, Nd or a noble gas.", "properties": {"valence offset": {"bar": "missed, with a mean error in a change of 0.92 eV, against a bar of 0.35 and 1.76 for predicting no change", "least_change_taken_as_resolved": "0.95 eV"}, "conduction offset": {"bar": "missed, with a mean error in a change of 0.70 eV, against a bar of 0.35 and 1.42 for predicting no change", "least_change_taken_as_resolved": "0.95 eV"}}}, "warnings": ["Spin–orbit coupling may close or invert Cu₂CdGeTe₄'s gap, which these edges don't allow for, so they may be out by a few tenths of an eV.", "Nothing tests how far the two crystals would react in time, or whether this interface could be grown. Other faces, endings or oxygen contents can give very different values."], "caution": "Some of these results are doubtful; see the notes after them.", "substrate": {"formula": "CuAlS2", "space_group": "I-42d", "lattice_lengths_A": [5.277, 5.277, 10.446], "face": "(110)", "cells_in_the_ending": 1, "outer_planes_before_relaxing": "CuAlS₂, CuAlS₂ at 1.9 Å", "on_the_relaxed_bare_face": "each element's outermost atom lies at a depth of 0.0 Å for S, 0.9 Å for Cu and 0.9 Å for Al", "hse06_gap_eV": 3.14, "r2scan_rvv10_gap_without_spin_orbit_coupling_eV": 2.24, "spin_orbit_coupling_included": true, "bare_ionisation_energy_eV": 6.41, "bare_electron_affinity_eV": 3.28}, "film": {"formula": "Cu2CdGeTe4", "space_group": "I-42m", "lattice_lengths_A": [6.153, 6.153, 11.938], "face": "(001)", "cells_in_the_ending": 1, "outer_planes_before_relaxing": "Cu, Te₂ at 1.3 Å, CdGe at 3.0 Å (the cut goes through a plane of Cu₂, and leaves it partly filled, with Cu)", "on_the_relaxed_bare_face": "each element's outermost atom lies at a depth of 0.0 Å for Te, 0.0 Å for Cu, 1.6 Å for Cd and 1.7 Å for Ge", "note": "The lattice lengths are the unstrained crystal's, and the bare levels the strained film's.", "hse06_gap_eV": 0.53, "r2scan_rvv10_gap_without_spin_orbit_coupling_eV": 0.16, "spin_orbit_coupling_included": true, "bare_ionisation_energy_eV": 4.88, "bare_electron_affinity_eV": 4.36}, "fit": "3 cells of Cu₂CdGeTe₄(001) on 3 of CuAlS₂(110), with [010] along [1-11], in 116.9 Å² and 216 atoms; the film is strained by +4.4% and −1.3% in the plane and −2.0% along its normal", "values": {"valence_offset_eV": 1.05, "conduction_offset_eV": -1.56, "work_of_separation_J_per_m2": 0.3, "shortest_distance_across_A": 2.31, "interface_dipole_eV": -0.48, "alignment": "straddling (type I), with the lower conduction edge in Cu₂CdGeTe₄ and the higher valence edge in Cu₂CdGeTe₄"}, "standard_errors": {}, "definitions": {"valence_offset_eV": "The film's valence edge less the substrate's.", "conduction_offset_eV": "The film's conduction edge less the substrate's.", "work_of_separation_J_per_m2": "The energy to part the interface into two relaxed slabs, with the film still strained.", "shortest_distance_across_A": "The shortest distance between an atom of the substrate and one of the film.", "interface_dipole_eV": "How far joining raises the film's levels against the substrate's, from where a common vacuum level puts them."}, "search": ["the learned potential PET-MAD, with D3's dispersion, relaxed 32 placings, and has a work of separation of 0.29 J/m² for this one", "CuAlS₂ ends, before relaxing and in one cell of its face, in CuAlS₂, CuAlS₂ at 1.9 Å", "Cu₂CdGeTe₄ ends, before relaxing and in one cell of its face, in Cu, Te₂ at 1.3 Å, CdGe at 3.0 Å (the cut goes through a plane of Cu₂, and leaves it partly filled, with Cu)"], "other_endings": [], "bonding": "shortest distance across 2.31 Å (Cu–S, the film's atom first); contacts within 1.17 times their covalent radii and 0.7 Å of both atoms' shortest: Cu–S 2.6 per nm² at 2.31–2.37 Å, Cu–Cu 0.9 per nm² at 2.59 Å, Cu–Al 0.9 per nm² at 2.75 Å, Te–Al 1.7 per nm² at 2.81 Å, Te–Cu 0.9 per nm² at 2.95 Å", "structure": {"cell_A": [[6.419, 0.0, 0.0], [0.177, 18.218, 0.0], [0.0, 0.0, 53.76]], "symbols": "S Cu Al S S Cu Al S S Cu Al S S Cu Al S S Cu Al S S Cu Al S S Cu Al S S Cu Al S S Cu Al S S Cu Al S S Cu Al S S Cu Al S S Cu Al S S Cu Al S S Cu Al S S Cu Al S S Cu Al S S Cu Al S S Cu Al S S Cu Al S S Cu Al S S Cu Al S S Cu Al S S Cu Al S S Cu Al S S Cu Al S S Cu Al S S Cu Al S S Cu Al S S Cu Al S Cu Te Te Cd Ge Te Te Cu Cu Te Te Cd Ge Te Te Cu Cu Te Te Cd Ge Te Te Cu Cu Te Te Cd Ge Te Te Cu Cu Te Te Cd Ge Te Te Cu Cu Te Te Cd Ge Te Te Cu Cu Te Te Cd Ge Te Te Cu Cu Te Te Cd Ge Te Te Cu Cu Te Te Cd Ge Te Te Cu Cu Te Te Cd Ge Te Te Cu Cu Te Te Cd Ge Te Te Cu Cu Te Te Cd Ge Te Te Cu", "substrate_atoms": 120, "positions_from_the_learned_potential_A": [[5.42, 5.33, 6.54], [2.86, 0.17, 7.45], [5.09, 3.42, 7.46], [3.22, 2.35, 6.92], [0.04, 2.18, 8.72], [0.37, 17.98, 8.56], [2.13, 3.02, 8.75], [2.25, 5.28, 8.82], [3.21, 2.27, 10.61], [5.38, 3.02, 10.57], [3.23, 0.01, 10.61], [5.44, 5.32, 10.64], [2.21, 5.33, 12.46], [2.17, 3.04, 12.48], [6.42, 0.0, 12.48], [6.43, 2.26, 12.51], [5.39, 5.29, 14.32], [3.21, 0.0, 14.35], [5.38, 3.04, 14.35], [3.25, 2.3, 14.37], [0.04, 2.3, 16.19], [6.42, 0.0, 16.22], [2.17, 3.04, 16.22], [2.18, 5.29, 16.24], [3.22, 2.26, 18.06], [5.38, 3.04, 18.08], [3.21, 0.0, 18.08], [5.42, 5.33, 18.11], [2.21, 5.31, 19.92], [2.14, 3.0, 19.97], [6.4, 0.06, 19.92], [6.35, 2.3, 20.0], [5.39, 5.32, 21.83], [3.33, 18.17, 21.81], [5.23, 3.05, 21.86], [3.09, 2.3, 21.96], [6.21, 2.35, 23.73], [5.98, 0.17, 23.27], [1.88, 3.18, 23.73], [2.06, 5.39, 23.85], [3.34, 11.4, 6.54], [0.78, 6.25, 7.45], [3.01, 9.49, 7.46], [1.14, 8.42, 6.92], [4.37, 8.26, 8.72], [4.53, 5.83, 8.56], [6.47, 9.09, 8.75], [0.17, 11.36, 8.82], [1.13, 8.34, 10.61], [3.3, 9.09, 10.57], [1.15, 6.08, 10.61], [3.36, 11.4, 10.64], [0.12, 11.41, 12.46], [6.51, 9.11, 12.48], [4.34, 6.07, 12.48], [4.35, 8.33, 12.51], [3.31, 11.37, 14.32], [1.13, 6.07, 14.35], [3.3, 9.11, 14.35], [1.17, 8.37, 14.37], [4.37, 8.37, 16.19], [4.34, 6.07, 16.22], [6.51, 9.11, 16.22], [6.52, 11.37, 16.24], [1.14, 8.33, 18.06], [3.3, 9.11, 18.08], [1.13, 6.07, 18.08], [3.33, 11.41, 18.11], [0.21, 11.33, 19.85], [0.17, 9.02, 20.04], [4.35, 6.06, 19.96], [4.4, 8.31, 19.99], [3.55, 11.29, 21.68], [1.18, 6.04, 21.82], [3.42, 9.05, 21.89], [1.28, 8.34, 21.95], [4.53, 8.44, 23.81], [4.17, 6.15, 23.59], [0.28, 9.27, 23.78], [0.26, 11.44, 23.78], [1.26, 17.47, 6.54], [5.12, 12.32, 7.45], [0.93, 15.57, 7.46], [5.48, 14.5, 6.92], [2.29, 14.33, 8.72], [2.45, 11.91, 8.56], [4.39, 15.16, 8.75], [4.51, 17.43, 8.82], [5.47, 14.41, 10.61], [1.22, 15.17, 10.57], [5.49, 12.16, 10.61], [1.27, 17.47, 10.64], [4.46, 17.48, 12.46], [4.43, 15.18, 12.48], [2.26, 12.15, 12.48], [2.27, 14.4, 12.51], [1.22, 17.44, 14.32], [5.47, 12.15, 14.35], [1.22, 15.18, 14.35], [5.5, 14.44, 14.37], [2.29, 14.44, 16.19], [2.26, 12.15, 16.22], [4.43, 15.18, 16.22], [4.43, 17.44, 16.24], [5.47, 14.4, 18.06], [1.22, 15.18, 18.08], [5.47, 12.15, 18.08], [1.25, 17.48, 18.11], [4.45, 17.49, 19.92], [4.42, 15.21, 20.02], [2.31, 12.12, 19.97], [2.29, 14.39, 19.88], [1.13, 17.45, 21.78], [5.75, 11.92, 21.84], [1.18, 15.19, 21.68], [5.57, 14.27, 21.75], [2.33, 14.41, 23.42], [2.12, 12.22, 23.02], [4.12, 15.52, 22.84], [4.2, 17.45, 23.78], [0.36, 1.08, 47.17], [5.03, 14.76, 47.21], [2.41, 17.77, 47.22], [0.51, 16.27, 45.67], [3.57, 1.08, 45.55], [2.18, 14.67, 43.95], [5.26, 17.86, 43.96], [3.72, 16.27, 42.65], [0.36, 1.09, 42.7], [2.02, 17.7, 41.35], [5.41, 14.83, 41.35], [3.57, 1.08, 39.75], [0.51, 16.26, 39.74], [5.44, 17.7, 38.11], [2.0, 14.83, 38.11], [0.36, 1.09, 36.79], [3.71, 16.27, 36.84], [5.2, 14.67, 35.5], [2.23, 17.87, 35.5], [0.51, 16.26, 33.89], [3.57, 1.08, 33.89], [2.2, 14.66, 32.26], [5.24, 17.86, 32.26], [3.72, 16.27, 30.94], [0.36, 1.09, 30.99], [2.11, 17.78, 29.76], [5.43, 14.85, 29.72], [3.82, 0.9, 28.11], [0.64, 16.28, 28.25], [5.91, 17.83, 26.56], [2.02, 14.92, 26.56], [3.81, 16.58, 26.0], [0.48, 13.23, 47.17], [4.97, 8.69, 47.21], [2.35, 11.69, 47.22], [0.45, 10.2, 45.67], [3.69, 13.23, 45.55], [2.12, 8.6, 43.95], [5.2, 11.79, 43.96], [3.66, 10.2, 42.65], [0.47, 13.23, 42.7], [1.96, 11.63, 41.35], [5.35, 8.76, 41.35], [3.69, 13.23, 39.75], [0.45, 10.19, 39.74], [5.38, 11.63, 38.11], [1.94, 8.75, 38.11], [0.48, 13.23, 36.79], [3.65, 10.2, 36.84], [5.14, 8.6, 35.5], [2.17, 11.8, 35.5], [0.45, 10.19, 33.89], [3.69, 13.23, 33.89], [2.14, 8.59, 32.26], [5.18, 11.79, 32.26], [3.66, 10.2, 30.94], [0.47, 13.23, 30.99], [1.82, 11.51, 29.66], [5.24, 8.66, 29.58], [3.53, 13.27, 28.24], [0.2, 10.22, 27.97], [5.06, 11.68, 26.54], [1.55, 8.7, 26.2], [3.74, 9.77, 25.56], [0.42, 7.15, 47.17], [4.91, 2.62, 47.21], [2.29, 5.62, 47.22], [0.39, 4.12, 45.67], [3.63, 7.16, 45.55], [2.06, 2.53, 43.95], [5.14, 5.71, 43.96], [3.6, 4.12, 42.65], [0.42, 7.16, 42.7], [1.9, 5.56, 41.35], [5.29, 2.69, 41.35], [3.63, 7.15, 39.75], [0.39, 4.12, 39.74], [5.32, 5.56, 38.11], [1.88, 2.68, 38.11], [0.42, 7.16, 36.79], [3.6, 4.12, 36.84], [5.08, 2.52, 35.5], [2.11, 5.72, 35.5], [0.39, 4.12, 33.89], [3.63, 7.15, 33.89], [2.09, 2.52, 32.26], [5.12, 5.72, 32.26], [3.6, 4.12, 30.94], [0.42, 7.16, 30.99], [1.92, 5.57, 29.54], [5.36, 2.75, 29.63], [3.66, 6.99, 27.81], [0.43, 4.1, 27.88], [5.54, 5.67, 26.15], [2.16, 2.57, 26.44], [3.44, 4.54, 25.49]], "relaxed_positions_A": [[5.42, 5.33, 6.54], [2.86, 0.17, 7.45], [5.09, 3.42, 7.46], [3.22, 2.35, 6.92], [0.04, 2.18, 8.72], [0.37, 17.98, 8.56], [2.13, 3.02, 8.75], [2.25, 5.28, 8.82], [3.21, 2.27, 10.61], [5.38, 3.02, 10.57], [3.23, 0.01, 10.61], [5.44, 5.32, 10.64], [2.21, 5.33, 12.46], [2.17, 3.04, 12.48], [6.42, 0.0, 12.48], [6.43, 2.26, 12.51], [5.39, 5.29, 14.32], [3.21, 0.0, 14.35], [5.38, 3.04, 14.35], [3.25, 2.3, 14.37], [0.04, 2.3, 16.19], [6.42, 0.0, 16.22], [2.17, 3.04, 16.22], [2.18, 5.29, 16.24], [3.22, 2.26, 18.06], [5.38, 3.04, 18.08], [3.21, 0.0, 18.08], [5.42, 5.33, 18.11], [2.21, 5.31, 19.92], [2.13, 3.0, 19.98], [6.39, 0.05, 19.92], [6.35, 2.3, 20.01], [5.39, 5.32, 21.83], [3.32, 18.17, 21.83], [5.23, 3.05, 21.87], [3.09, 2.29, 21.97], [6.21, 2.35, 23.74], [5.99, 0.15, 23.3], [1.88, 3.18, 23.71], [2.05, 5.39, 23.88], [3.34, 11.4, 6.54], [0.78, 6.25, 7.45], [3.01, 9.49, 7.46], [1.14, 8.42, 6.92], [4.37, 8.26, 8.72], [4.53, 5.83, 8.56], [6.47, 9.09, 8.75], [0.17, 11.36, 8.82], [1.13, 8.34, 10.61], [3.3, 9.09, 10.57], [1.15, 6.08, 10.61], [3.36, 11.4, 10.64], [0.12, 11.41, 12.46], [6.51, 9.11, 12.48], [4.34, 6.07, 12.48], [4.35, 8.33, 12.51], [3.31, 11.37, 14.32], [1.13, 6.07, 14.35], [3.3, 9.11, 14.35], [1.17, 8.37, 14.37], [4.37, 8.37, 16.19], [4.34, 6.07, 16.22], [6.51, 9.11, 16.22], [6.52, 11.37, 16.24], [1.14, 8.33, 18.06], [3.3, 9.11, 18.08], [1.13, 6.07, 18.08], [3.33, 11.41, 18.11], [0.2, 11.35, 19.86], [0.17, 9.04, 20.04], [4.35, 6.06, 19.96], [4.4, 8.31, 19.99], [3.55, 11.3, 21.68], [1.19, 6.04, 21.84], [3.42, 9.06, 21.89], [1.28, 8.34, 21.94], [4.54, 8.43, 23.81], [4.17, 6.14, 23.59], [0.28, 9.27, 23.76], [0.24, 11.44, 23.81], [1.26, 17.47, 6.54], [5.12, 12.32, 7.45], [0.93, 15.57, 7.46], [5.48, 14.5, 6.92], [2.29, 14.33, 8.72], [2.45, 11.91, 8.56], [4.39, 15.16, 8.75], [4.51, 17.43, 8.82], [5.47, 14.41, 10.61], [1.22, 15.17, 10.57], [5.49, 12.16, 10.61], [1.27, 17.47, 10.64], [4.46, 17.48, 12.46], [4.43, 15.18, 12.48], [2.26, 12.15, 12.48], [2.27, 14.4, 12.51], [1.22, 17.44, 14.32], [5.47, 12.15, 14.35], [1.22, 15.18, 14.35], [5.5, 14.44, 14.37], [2.29, 14.44, 16.19], [2.26, 12.15, 16.22], [4.43, 15.18, 16.22], [4.43, 17.44, 16.24], [5.47, 14.4, 18.06], [1.22, 15.18, 18.08], [5.47, 12.15, 18.08], [1.25, 17.48, 18.11], [4.44, 17.49, 19.93], [4.43, 15.19, 19.98], [2.31, 12.12, 19.96], [2.28, 14.39, 19.89], [1.13, 17.45, 21.78], [5.74, 11.96, 21.85], [1.18, 15.19, 21.69], [5.55, 14.29, 21.75], [2.31, 14.4, 23.43], [2.11, 12.21, 23.04], [4.1, 15.52, 22.86], [4.19, 17.46, 23.8], [0.36, 1.09, 47.19], [5.02, 14.77, 47.24], [2.41, 17.77, 47.24], [0.51, 16.27, 45.69], [3.57, 1.09, 45.58], [2.18, 14.68, 43.98], [5.25, 17.86, 43.98], [3.71, 16.27, 42.67], [0.35, 1.09, 42.72], [2.01, 17.71, 41.38], [5.41, 14.84, 41.38], [3.57, 1.09, 39.77], [0.51, 16.27, 39.77], [5.44, 17.71, 38.14], [2.0, 14.83, 38.14], [0.36, 1.09, 36.82], [3.71, 16.27, 36.87], [5.19, 14.67, 35.53], [2.23, 17.87, 35.53], [0.51, 16.27, 33.92], [3.57, 1.09, 33.91], [2.2, 14.67, 32.28], [5.24, 17.87, 32.29], [3.71, 16.27, 30.97], [0.35, 1.09, 31.02], [2.11, 17.79, 29.78], [5.43, 14.86, 29.75], [3.82, 0.89, 28.14], [0.63, 16.28, 28.27], [5.9, 17.82, 26.57], [2.04, 14.93, 26.6], [3.79, 16.6, 25.97], [0.47, 13.23, 47.19], [4.96, 8.7, 47.24], [2.35, 11.7, 47.24], [0.45, 10.2, 45.69], [3.69, 13.23, 45.58], [2.12, 8.61, 43.98], [5.19, 11.79, 43.98], [3.65, 10.2, 42.67], [0.47, 13.24, 42.72], [1.96, 11.64, 41.38], [5.35, 8.76, 41.38], [3.69, 13.23, 39.77], [0.45, 10.2, 39.77], [5.38, 11.63, 38.14], [1.94, 8.76, 38.14], [0.47, 13.24, 36.82], [3.65, 10.2, 36.87], [5.14, 8.6, 35.53], [2.17, 11.8, 35.53], [0.45, 10.19, 33.92], [3.69, 13.23, 33.91], [2.14, 8.6, 32.28], [5.18, 11.8, 32.29], [3.65, 10.2, 30.97], [0.47, 13.24, 31.02], [1.8, 11.5, 29.7], [5.24, 8.67, 29.6], [3.52, 13.26, 28.3], [0.22, 10.22, 27.97], [5.01, 11.66, 26.59], [1.55, 8.69, 26.2], [3.73, 9.74, 25.54], [0.41, 7.16, 47.19], [4.9, 2.62, 47.24], [2.29, 5.63, 47.24], [0.39, 4.13, 45.69], [3.63, 7.16, 45.58], [2.06, 2.53, 43.98], [5.13, 5.72, 43.98], [3.59, 4.13, 42.67], [0.41, 7.16, 42.72], [1.9, 5.56, 41.38], [5.29, 2.69, 41.38], [3.63, 7.16, 39.77], [0.39, 4.12, 39.77], [5.32, 5.56, 38.14], [1.88, 2.69, 38.14], [0.41, 7.17, 36.82], [3.59, 4.13, 36.87], [5.08, 2.53, 35.53], [2.11, 5.73, 35.53], [0.39, 4.12, 33.92], [3.63, 7.16, 33.91], [2.08, 2.52, 32.28], [5.12, 5.72, 32.29], [3.59, 4.13, 30.97], [0.41, 7.16, 31.02], [1.91, 5.57, 29.57], [5.36, 2.75, 29.66], [3.65, 7.01, 27.86], [0.42, 4.11, 27.89], [5.53, 5.69, 26.17], [2.18, 2.56, 26.44], [3.45, 4.55, 25.5]], "largest_force_eV_per_A": 0.031}, "notes_on_the_results": {"known_limit": "Our DFT code often warns that a k-mesh, which is shifted off Γ, lacks the crystal's symmetry. For 107 bulk crystals with that warning, the HSE06 gaps were within 0.1 eV of VASP's. Its effect on the slabs is untested. ", "warnings": ["Cu₂CdGeTe₄'s bare levels, and so the dipole, are those of its partly filled plane, and may be far from a real surface's. So may the line-up, where the crystals hardly bond.", "Alone, the slab of Cu₂CdGeTe₄ has rearranged, moving an atom of Cu by 1.3 Å, much as in the joined cell. Its bare levels are that slab's, and the work is measured against it."]}, "run_times": ["structure search with the learned potential PET-MAD and D3 (216 atoms): 439 s on 16 vCPUs (AMD EPYC).", "r²SCAN+rVV10 potentials and edges of a bulk crystal in our DFT code, 2 runs (8 atoms): 6 to 7 s each on 16 vCPUs (AMD EPYC).", "HSE06 band edges of a bulk crystal in our DFT code, 2 runs (8 atoms): 15 to 37 s each on 16 vCPUs (AMD EPYC).", "r²SCAN+rVV10 relaxation of a slab in our DFT code, 3 runs (96 to 216 atoms): 321 to 1,767 s each on 16 vCPUs (Intel Xeon).", "r²SCAN+rVV10 single point of a slab in our DFT code, 3 runs (96 to 216 atoms): 85 to 904 s each on 16 vCPUs (AMD EPYC, Intel Xeon)."]}